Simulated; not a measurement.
{"property": "migration barrier, by several methods", "host": "Ge", "host_structure": "diamond-cubic", "defect": "interstitial P", "charge": 1, "unpaired_electrons": 0, "definition": "The highest point of the lowest path that was found on which the guest can travel without end in at least one direction, counted from the defect's lowest form (a form is a relaxed local minimum), at a fixed charge and spin. As for diffusion in equilibrium, the path needn't pass through that form, though a guest that starts there has to get out of it first. The guest may take a host atom's site while that atom stays beside it (within 3.3 Å for the lowest form, unless the path has a lower one, and about 4.7 Å on the way, or 0.3 Å more in the larger cell). It leaves out the energy to form the defect, and any trapping at others. That path is r²SCAN's, for travel in all three dimensions. A rough first look in r²SCAN tried the charges +3, +1, 0 and −1, and set aside +3, for which it had no lowest form that held its carriers. This one was taken as the lowest of the rest over part of the gap. It needn't be the stable one at a given Fermi level.", "in_every_method": "The structures are r²SCAN's, in fixed supercells on the host's r²SCAN lattice, and the other methods' values are at those. A method shares the doubts of those that it builds on. There is no zero-point, thermal or spin–orbit term, and the two functionals have no added dispersion term. The values are for supercells with no spin polarisation, and a state with opposite moments on two parts of the defect can be lower. A charged cell has a uniform background, and no correction, which would nearly cancel in a barrier.", "check_against_measurements": "The measured barriers were of guests and vacancies, mostly in silicon, all under 2.1 eV, and none of a halogen. RPA+ and CCSD(T) came no nearer than r²SCAN. The search can miss a lower form or path, which no later method would mend, and a measured barrier can include trapping or be along a harder direction.", "methods": [{"method": "r²SCAN", "program": "dft", "how": "Plane-wave PAW DFT, on the host's r²SCAN lattice, with the supercell fixed and all atoms free. Forms were relaxed from many starts and joined by climbing-image elastic bands, in r²SCAN at 420 eV, in 64 sites with 2×2×2 k-points. The search then went on from its low forms and hops in 216 sites with one mean-value k-point. In all it took 111 relaxations and 84 bands in r²SCAN. r²SCAN's barrier is from single points on the deciding structures, at 520 eV with 2×2×2 k-points. Those runs were made earlier, and aren't among the times below.", "known_error": "It missed 20 measured barriers in covalent semiconductors by 0.11 eV on average (at worst 0.75 too low).", "barrier_eV": 0.38}, {"method": "HSE06", "program": "dft", "how": "r²SCAN's value, plus the change from r²SCAN to HSE06 in self-consistent single points, in 64 sites at 520 eV with 2×2×2 k-points.", "known_error": "It missed 20 measured barriers in covalent semiconductors by 0.14 eV on average (at worst 0.76 too low).", "barrier_eV": 0.38}, {"method": "RPA+ on r²SCAN's orbitals", "program": "dft", "how": "r²SCAN's value, plus the change from r²SCAN to exact exchange with random-phase correlation and a local short-range correction, evaluated once on r²SCAN's orbitals. That is for the whole cell of 64 sites at 500 eV, without the cores' correlation, at the one k-point (½, ½, 0).", "known_error": "It missed 19 measured barriers in covalent semiconductors by 0.11 eV on average (at worst 0.78 too low). Another k-point moved its change by up to 0.24 eV in a test with a small gap, and by 0.03 or less in four others.", "barrier_eV": 0.34, "each_run_with_its_scf": ["34.1 minutes on 32 vCPUs, with 26 GiB", "34.2 minutes on 32 vCPUs, with 26 GiB"]}, {"method": "RPA+ on HSE06's orbitals", "program": "dft", "how": "HSE06's value, plus the change from HSE06 to exact exchange with random-phase correlation and a local short-range correction, evaluated once on HSE06's orbitals. That is for the whole cell of 64 sites at 500 eV, without the cores' correlation, at the one k-point (½, ½, 0).", "known_error": "It missed 20 measured barriers in covalent semiconductors by 0.11 eV on average (at worst 0.77 too low). Other k-points moved its change by up to 0.05 eV in five hops in Si and Ge.", "doubts": ["Some of these results are doubtful; see the notes after them."], "barrier_eV": 0.36, "each_run_with_its_scf": ["42.9 minutes on 32 vCPUs, with 33 GiB", "48.0 minutes on 32 vCPUs, with 33 GiB"], "notes_on_the_results": {"doubts": ["The program warned of gap_may_close, as given below."]}}, {"method": "CCSD(T) embedded in RPA+", "program": "dft", "how": "The value in RPA+ on HSE06's orbitals, plus the change when coupled cluster with singles, doubles and perturbative triples replaces it for 86 electrons on and around 1 P and 5 Ge, in the same cell and at the same k-point. It keeps about 8 to 11 virtual natural orbitals for each occupied one, with an MP2 correction for more. The rest of the crystal stays in RPA+.", "known_error": "It missed 20 measured barriers in covalent semiconductors by 0.11 eV on average (at worst 0.73 too low). A larger region or more virtual orbitals moved it by up to 0.03 eV in five simple closed-shell hops.", "doubts": ["Some of these results are doubtful; see the notes after them."], "barrier_eV": 0.35, "each_run_with_its_scf_and_rpa": ["146.1 minutes on 60 vCPUs, with 53 GiB", "189.1 minutes on 60 vCPUs, with 53 GiB"], "notes_on_the_results": {"doubts": ["The program warned of gap_may_close, as given below."]}}], "warnings_in_those_runs": {"gap_may_close": "In an SCF for embedding: The band gap may be spurious or overestimated because this calculation uses exact exchange with too few k-points.", "correlation_precision": "With these settings, the correlated method runs partly below double precision."}, "structures": {"about": "r²SCAN's places in the smaller cell, in Å, of the atoms near the change, at the minimum and then at the saddle, where like atoms are paired by nearness. The saddle needn't lie beside the minimum, so the arrows needn't show a single hop, and an atom's periodic image may be nearer to the guest than the place that is shown. A star marks CCSD(T)'s region.", "unit_cell_ang": [[5.675, 0.0, 0.0], [0.0, 5.675, 0.0], [0.0, 0.0, 5.675]], "supercell_ang": [[0.0, -11.35, 0.0], [-11.35, 0.0, 0.0], [0.0, 0.0, -11.35]], "atoms": ["P* 0.00 0.00 0.00 → -0.09 -0.14 -0.39", "Ge* -0.53 0.53 -2.07 → -0.02 1.29 -2.15", "Ge* -2.13 -0.88 0.37 → -2.14 -0.92 0.31", "Ge* 0.88 2.13 0.37 → 0.88 2.02 0.31", "Ge* 0.98 -0.98 -3.10 → 1.06 -0.90 -2.91", "Ge* -2.12 2.12 -2.86 → -2.15 2.17 -2.85", "Ge -0.61 -2.36 1.65 → -0.65 -2.33 1.64", "Ge 2.36 0.62 1.65 → 2.33 0.54 1.63", "Ge 2.21 3.39 -1.32 → 2.18 3.38 -1.39", "Ge -0.57 3.46 -4.20 → -0.66 3.53 -4.25", "Ge 0.85 -0.84 2.97 → 0.81 -0.86 2.97", "Ge 2.35 0.62 -4.30 → 2.37 0.61 -4.30", "Ge 2.20 -2.20 -1.32 → 2.26 -2.27 -1.27"]}, "run_times": ["r²SCAN single point, in the DFT code, 2 runs (65 atoms): 25 to 28 s each on 16 vCPUs (AMD EPYC).", "HSE06 single point, in the DFT code, 2 runs (65 atoms): 172 to 294 s each on 16 vCPUs (AMD EPYC).", "RPA+ single point on r²SCAN's orbitals, in the DFT code, 2 runs (65 atoms): 2,051 to 2,056 s each on 32 vCPUs (AMD EPYC).", "RPA+ single point on HSE06's orbitals, in the DFT code, 2 runs (65 atoms): 2,576 to 2,882 s each on 32 vCPUs (AMD EPYC).", "CCSD(T) within RPA+ single point on HSE06's orbitals, in the DFT code, 2 runs (65 atoms): 8,766 to 11,346 s each on 60 vCPUs (Intel Xeon)."]}